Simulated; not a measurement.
{"property": "ideal tensile strength", "host": "Si", "host_structure": "hexagonal-diamond", "load": "tension along [2 -1 -1 0]", "series": ["Ideal strengths of hexagonal-diamond Si", "The ideal strength of hexagonal-diamond crystals in tension along [2 -1 -1 0]"], "definition": "The crystal is stretched along [2 -1 -1 0], which is z, with its atoms and the other five stresses relaxed. The x axis is along [0 0 0 1]. The ideal strength is the first peak of the true stress against the engineering strain, along a path that keeps the cell's periodicity and the symmetry that the load leaves. It is an upper bound for a crystal with no defects, and real ones usually fail far below it.", "method": "r²SCAN, PBEsol and RPBE each relaxed the crystal and followed its own path, in VASP 6.6.1 (a patched build), in a cell of 4 atoms with 1,536 k-points and Gaussian smearing of 0.1 eV. All values are from plane waves to 600 eV and the PAW dataset Si. Stresses were corrected for the basis's Pulay stress. An optimiser of ours relaxed whatever the load's symmetry leaves free, until what was left should change the stress by about 1% or 0.02 GPa, though a point, even the peak, can be some 6% high where the crystal is about to give way. The highest point was then nudged, within that symmetry, and relaxed again more tightly. A fall of under 2% or 0.03 GPa isn't counted as a peak. The peak is the highest calculated point, so its strain can be off by half a step, and its stress can be about 2% low. HSE06 is a single point at r²SCAN's peak, on 81 k-points. Its stress is the slope of its energy along that path, with r²SCAN's change to the finer mesh added, so it only estimates its own peak. The runs had no spin, and at the highest stress a start from parallel moments found no lower state. r²SCAN's path was tested near its highest stress, and further back if it was unstable there. The test took the phonons by finite displacements (Phonopy), at the 8 wavevectors of a supercell of 32 atoms with 32 k-points, and long waves in every direction from the elastic constants under that stress. It misses instabilities at other wavevectors, and any that has healed by that strain. Wavevectors are in the conventional cell's reciprocal vectors. Gaps are those on the k-mesh. There is no spin–orbit coupling, zero-point motion or temperature.", "known_errors": "On the cases calculated so far, the main method missed its check against published measurements, most of them taken from abstracts or at second hand: the limit in tension should be at least the strength of the best whiskers, nanowires and sheets, and was 2.4 times that at the median of 31 axes. But it was over 10% below in 5, mostly fcc metals along [1 1 0], whose measurements are themselves doubtful. Over all, the order was right in 84% of the pairs whose measurements differ by over 30%. In a sample of cases, a finer k-mesh with less smearing moved most peaks by under 1%, but several metals' by up to 7%. Where a curve pauses, the mesh can also decide whether that pause counts as the first peak, and so change the value severalfold. Single points in a second code, our DFT code, on the same structures gave most peak stresses within 2%, and all over 1 GPa within 6%. Where PBEsol's peak was estimated in the same way as HSE06's, as a test, it missed that functional's own by 1% at the median, but by over 10% in a few cases.", "peak_stress_GPa": {"r2SCAN": 22.3, "PBEsol": 17.8, "RPBE": 19.3, "HSE06": 23.3}, "agreement": "The methods span 5.5 GPa, or 27% of their mean size.", "strain_at_the_peak_percent": {"r2SCAN": 25.0, "PBEsol": 19.1, "RPBE": 22.5}, "how_the_path_ends": {"r2SCAN, PBEsol and RPBE": "The stress passes through a smooth peak."}, "earlier_instability": "In r²SCAN no tested phonon or long wave is clearly unstable at a strain of 20.0%, where the stress is 97% of its highest.", "peak_stress_over_modulus_under_this_load_r2SCAN": 0.122, "unstrained_crystal": {"space_group": "P6_3/mmc (194)", "conventional_cell_to_which_the_indices_refer": {"r2SCAN": {"a_ang": 3.829, "c_ang": 6.337, "gamma": 120.0}, "PBEsol": {"a_ang": 3.826, "c_ang": 6.327, "gamma": 120.0}, "RPBE": {"a_ang": 3.872, "c_ang": 6.395, "gamma": 120.0}}, "modulus_under_this_load_from_the_elastic_constants_r2SCAN_GPa": 183, "the_same_from_a_parabola_through_the_path's_first_three_points_r2SCAN_GPa": 182, "structure_r2SCAN": {"cell_ang": [[0.0, 0.0, 3.829], [0.0, -3.316, -1.915], [6.337, 0.0, 0.0]], "atoms_ang": ["Si 0.010 -2.211 0.000", "Si 3.178 -1.105 1.915", "Si 2.379 -2.211 0.000", "Si 5.547 -1.105 1.915"]}}, "path_r2SCAN": {"columns": ["strain_percent", "stress_GPa", "energy_meV_per_atom", "volume_change_percent", "strain_along_x_percent", "strain_along_y_percent", "the_Si–Si_bond_that_stretches_most_ang", "gap_eV"], "rows": ["0.0 | 0.0 | 0.0 | 0.0 | 0.0 | 0.0 | 2.351 | 0.62", "1.0 | 1.79 | 1.1 | 0.6 | -0.1 | -0.2 | 2.36 | 0.46", "2.5 | 4.34 | 6.9 | 1.6 | -0.3 | -0.6 | 2.374 | 0.23", "5.0 | 8.23 | 26.5 | 3.1 | -0.6 | -1.2 | 2.399 | 0.0", "7.5 | 11.6 | 56.9 | 4.6 | -0.8 | -1.9 | 2.425 | 0.0", "10.0 | 14.4 | 96.2 | 5.8 | -1.2 | -2.7 | 2.451 | 0.0", "12.5 | 16.7 | 142.7 | 6.7 | -1.6 | -3.6 | 2.474 | 0.0", "15.0 | 18.6 | 195.3 | 7.8 | -1.9 | -4.5 | 2.5 | 0.0", "17.5 | 20.3 | 252.3 | 8.7 | -2.3 | -5.3 | 2.529 | 0.0", "20.0 | 21.6 | 312.4 | 9.5 | -2.7 | -6.2 | 2.557 | 0.0", "22.5 | 22.1 | 374.0 | 9.4 | -3.3 | -7.7 | 2.578 | 0.0", "25.0 | 22.3 | 435.6 | 8.7 | -3.9 | -9.5 | 2.598 | 0.0", "25.6 | 22.2 | 450.5 | 8.4 | -4.0 | -10.1 | 2.602 | 0.0", "26.2 | 21.7 | 465.2 | 7.0 | -4.2 | -11.5 | 2.599 | 0.0"]}, "tests_of_stability_r2SCAN": {"columns": ["strain_percent", "lowest_phonon", "stiffness_of_the_softest_long_wave_GPa"], "rows": ["20.0 | 2.40 THz at q = (0, 0, 0.5) | 17.5"]}, "path_PBEsol_strain_percent_and_stress_GPa": "0.0 0.0; 1.0 1.62; 2.5 3.92; 5.0 7.32; 7.5 10.1; 10.0 12.5; 12.5 14.7; 15.0 16.3; 17.5 17.4; 19.1 17.8; 20.0 17.7; 20.6 17.5; 20.9 17.2; 21.2 16.7", "path_RPBE_strain_percent_and_stress_GPa": "0.0 0.0; 1.0 1.63; 2.5 3.87; 5.0 7.36; 7.5 10.3; 10.0 12.8; 12.5 14.8; 15.0 16.5; 17.5 18.0; 20.0 19.0; 22.5 19.3; 25.0 18.9", "at_the_highest_stress_r2SCAN": {"space_group": "Cmcm (63)", "stresses_xx_yy_zz_yz_xz_xy_GPa_tension_positive": [-0.01, -0.01, 22.3, 0.0, 0.0, 0.0], "bonds_in_the_cell_with_their_lengths_unstrained_and_here_ang": ["4 Si–Si: 2.35 to 2.60", "2 Si–Si: 2.35 to 2.36", "2 Si–Si: 2.37 to 2.36"], "structure": {"cell_ang": [[0.0, 0.0, 4.786], [0.0, -3.0, -2.393], [6.089, 0.0, 0.0]], "atoms_ang": ["Si -0.033 -1.872 0.000", "Si 3.012 -1.129 2.393", "Si 2.328 -1.872 0.000", "Si 5.373 -1.129 2.393"]}}, "gaps_there_on_HSE06's_mesh_eV": {"HSE06": 0.0, "r2SCAN": 0.0}, "run_times": ["r²SCAN relaxation of the crystal, in VASP (4 atoms): 160 s on 16 vCPUs (Intel Xeon).", "r²SCAN relaxations along the path, in VASP (4 atoms): 1,343 s on 16 vCPUs (AMD EPYC).", "r²SCAN single point at the peak, and a trial of moments, in VASP (4 atoms): 321 s on 16 vCPUs (Intel Xeon).", "HSE06 single point at the peak, in VASP (4 atoms): 50 s on 32 vCPUs (AMD EPYC).", "r²SCAN single point at the peak, in VASP (4 atoms): 15 s on 16 vCPUs (Intel Xeon).", "r²SCAN phonons and stiffness of the unstrained crystal, in VASP (32 atoms): 492 s on 32 vCPUs (Intel Xeon).", "r²SCAN phonons and stiffness of the strained crystal, in VASP (32 atoms): 947 s on 32 vCPUs (AMD EPYC).", "PBEsol relaxation of the crystal, in VASP (4 atoms): 26 s on 16 vCPUs (Intel Xeon).", "PBEsol relaxations along the path, in VASP (4 atoms): 570 s on 16 vCPUs (Intel Xeon).", "RPBE relaxation of the crystal, in VASP (4 atoms): 31 s on 16 vCPUs (AMD EPYC).", "RPBE relaxations along the path, in VASP (4 atoms): 248 s on 16 vCPUs (AMD EPYC)."]}